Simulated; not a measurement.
{"material": "Pm-3m KZnF₃(100) on Fd-3m Ge(100)", "family": "junctions of semiconductors and insulators", "design": {"substrate": "Ge", "film": "KZnF3", "fit": 1}, "method": "One abrupt interface between two stoichiometric slabs in vacuum, at 0 K, with the film strained to the substrate. Indices are on the axes of each space group's standard setting. Each crystal was relaxed beforehand in r²SCAN+rVV10 in VASP. The learned potential PET-MAD ranked its faces and endings, and with D3 chose the arrangement, and but for magnetic metals and some other magnets set the film's thinning and inner displacements and each slab's far face, which DFT holds as they are. r²SCAN+rVV10 in our DFT code (PAW, 480 eV, dipole correction) relaxed up to 6 Å on each side of the interface, and the same atoms of each slab alone, for up to three pairs of endings. The values are those of the pair with the highest work of separation less the cost of its two cuts, which is the potential's less what the bare slabs gain in DFT. Band edges are those of the unstrained bulk crystals in HSE06, plus any spin–orbit shift from r²SCAN in VASP, lined up by the atoms' potentials in each slab's middle, and followed to the interface along any field there.", "check_against_measurements": {"summary": "The valence offsets were compared with published measurements on 103 pairs, whatever face was measured, and the conduction offsets on 40, many of them derived from measured gaps. They were 0.91 and 0.93 eV off (root mean square). Half of the valence offsets were within 0.38 eV, but 19 missed by over 1 eV, and the worst by 3.9 eV. Sorted afterwards, those with a face that is said to be made neutral by a partly filled plane, or with a warning of a field, did no better than predicting no change, and those with a gap of over 6 eV were about 1.2 eV off. The work and the dipole are unchecked. About a fifth of the library was added after this comparison: most of its magnets, ordered alloys and semimetals, every crystal of over 24 atoms, and those with Pr, Nd or a noble gas.", "properties": {"valence offset": {"bar": "missed, with a mean error in a change of 0.92 eV, against a bar of 0.35 and 1.76 for predicting no change", "least_change_taken_as_resolved": "0.95 eV"}, "conduction offset": {"bar": "missed, with a mean error in a change of 0.70 eV, against a bar of 0.35 and 1.42 for predicting no change", "least_change_taken_as_resolved": "0.95 eV"}}}, "known_limit": "Our DFT code often warns that a k-mesh, which is shifted off Γ, lacks the crystal's symmetry. For 107 bulk crystals with that warning, the HSE06 gaps were within 0.1 eV of VASP's. Its effect on the slabs is untested.", "warnings": ["Nothing tests how far the two crystals would react in time, or whether this interface could be grown. Other faces, endings or oxygen contents can give very different values."], "caution": "Some of these results are doubtful; see the notes after them.", "substrate": {"formula": "Ge", "space_group": "Fd-3m", "lattice_lengths_A": [5.658, 5.658, 5.658], "face": "(100)", "cells_in_the_ending": 1, "outer_planes_before_relaxing": "Ge, Ge at 1.4 Å, Ge at 2.8 Å", "hse06_gap_eV": 0.67, "r2scan_rvv10_gap_without_spin_orbit_coupling_eV": 0.44, "spin_orbit_coupling_included": true, "bare_ionisation_energy_eV": 4.65, "bare_electron_affinity_eV": 3.98}, "film": {"formula": "KZnF3", "space_group": "Pm-3m", "lattice_lengths_A": [4.034, 4.034, 4.034], "face": "(100)", "cells_in_the_ending": 1, "outer_planes_before_relaxing": "ZnF₂, KF at 2.0 Å", "on_the_relaxed_bare_face": "each element's outermost atom lies at a depth of 0.0 Å for F, 0.1 Å for Zn and 2.0 Å for K", "note": "The lattice lengths are the unstrained crystal's, and the bare levels the strained film's.", "hse06_gap_eV": 6.38, "r2scan_rvv10_gap_without_spin_orbit_coupling_eV": 4.61, "spin_orbit_coupling_included": true, "bare_ionisation_energy_eV": 8.4, "bare_electron_affinity_eV": 2.02}, "fit": "1 cell of KZnF₃(100) on 1 of Ge(100), with [001] along [011], in 16.0 Å² and 43 atoms; the film is strained by −0.8% and −0.8% in the plane and +0.9% along its normal", "values": {"valence_offset_eV": -4.12, "conduction_offset_eV": 1.59, "work_of_separation_J_per_m2": 0.84, "shortest_distance_across_A": 2.24, "interface_dipole_eV": -0.37, "alignment": "straddling (type I), with the lower conduction edge in Ge and the higher valence edge in Ge"}, "standard_errors": {}, "definitions": {"valence_offset_eV": "The film's valence edge less the substrate's.", "conduction_offset_eV": "The film's conduction edge less the substrate's.", "work_of_separation_J_per_m2": "The energy to part the interface into two relaxed slabs, with the film still strained.", "shortest_distance_across_A": "The shortest distance between an atom of the substrate and one of the film.", "interface_dipole_eV": "How far joining raises the film's levels against the substrate's, from where a common vacuum level puts them."}, "search": ["the learned potential PET-MAD, with D3's dispersion, relaxed 32 placings of 2 pairs of endings, and has a work of separation of 0.67 J/m² for this one", "Ge ends, before relaxing and in one cell of its face, in Ge, Ge at 1.4 Å, Ge at 2.8 Å", "KZnF₃ ends, before relaxing and in one cell of its face, in ZnF₂, KF at 2.0 Å", "the far face of Ge, away from the interface, is capped with hydrogen, which the count of atoms includes"], "other_endings": ["in the same DFT with KZnF₃ ending in KF, ZnF₂ at 2.0 Å, which ranks 0.34 J/m² behind: valence offset −5.07 eV, conduction offset +0.64 eV, dipole −2.70 eV and work of separation 0.50 J/m², with a bare ionisation energy of 7.02 eV for KZnF₃ and F–Ge nearest across (its joined cell's furthest atom, of Ge, moved 0.96 Å; less sure, for states deep in a bare slab's gap)"], "bonding": "shortest distance across 2.24 Å (F–Ge, the film's atom first); contacts within 1.17 times their covalent radii and 0.7 Å of both atoms' shortest: Zn–Ge 6.2 per nm² at 2.50 Å", "structure": {"cell_A": [[4.001, 0.0, 0.0], [0.0, 4.001, 0.0], [0.0, 0.0, 56.0]], "symbols": "Ge Ge Ge Ge Ge Ge Ge Ge Ge Ge Ge Ge Ge Ge Ge Ge H H K F Zn F F K F Zn F F K F Zn F F K F Zn F F K F Zn F F", "substrate_atoms": 18, "positions_from_the_learned_potential_A": [[0.01, 2.01, 7.7], [0.0, 0.01, 9.08], [2.0, 0.0, 10.49], [2.0, 2.0, 11.91], [-0.0, 2.0, 13.32], [-0.0, 4.0, 14.74], [2.0, 4.0, 16.15], [2.0, 2.0, 17.57], [0.0, 2.0, 18.98], [0.0, 0.0, 20.4], [2.0, -0.0, 21.81], [2.0, 2.0, 23.23], [4.0, 2.0, 24.65], [0.08, 4.0, 26.07], [2.09, 3.99, 27.53], [1.25, 1.99, 28.7], [1.19, 2.02, 6.76], [2.81, 2.01, 6.76], [2.24, 3.99, 49.09], [0.23, 1.99, 49.24], [0.23, 1.99, 47.24], [0.24, 3.99, 47.19], [2.23, 1.99, 47.19], [2.24, 3.99, 45.16], [0.24, 1.99, 45.2], [0.24, 1.99, 43.17], [0.24, 3.99, 43.17], [2.24, 1.99, 43.17], [2.24, 3.99, 41.13], [0.24, 1.99, 41.13], [0.24, 1.99, 39.1], [0.24, 3.99, 39.1], [2.24, 1.99, 39.1], [2.24, 3.99, 37.06], [0.24, 1.99, 37.06], [0.23, 2.0, 35.06], [0.23, 4.0, 35.01], [2.23, 1.99, 35.0], [2.23, 3.99, 33.04], [0.24, 1.99, 32.98], [0.19, 1.99, 30.99], [0.23, 4.0, 31.16], [2.25, 1.99, 30.69]], "relaxed_positions_A": [[0.01, 2.01, 7.7], [0.0, 0.01, 9.08], [2.0, 0.0, 10.49], [2.0, 2.0, 11.91], [0.0, 2.0, 13.32], [0.0, 4.0, 14.74], [2.0, 4.0, 16.15], [2.0, 2.0, 17.57], [0.0, 2.0, 18.98], [0.0, 0.0, 20.4], [2.0, 0.0, 21.81], [2.0, 2.0, 23.23], [4.0, 2.0, 24.65], [0.04, 4.0, 26.08], [2.07, 4.0, 27.55], [1.25, 2.0, 28.73], [1.19, 2.02, 6.76], [2.81, 2.01, 6.76], [2.21, 3.99, 49.08], [0.2, 1.99, 49.24], [0.2, 2.0, 47.24], [0.21, 4.0, 47.19], [2.2, 1.99, 47.19], [2.21, 3.99, 45.16], [0.21, 1.99, 45.19], [0.21, 2.0, 43.16], [0.21, 4.0, 43.16], [2.21, 2.0, 43.16], [2.21, 4.0, 41.13], [0.21, 2.0, 41.13], [0.21, 2.0, 39.09], [0.21, 4.0, 39.09], [2.21, 2.0, 39.09], [2.21, 4.0, 37.06], [0.21, 2.0, 37.06], [0.2, 2.0, 35.03], [0.2, 4.0, 35.05], [2.2, 2.0, 35.03], [2.19, 4.0, 33.02], [0.2, 2.0, 33.0], [0.17, 2.0, 30.98], [0.19, 4.0, 31.22], [2.22, 2.0, 30.75]], "largest_force_eV_per_A": 0.067}, "notes_on_the_results": {"warnings": ["Alone, the slab of Ge has states deep in its gap, as a face that isn't fully reconstructed does. Its bare levels, the dipole and the work may therefore be far from a real surface's, and so may the line-up where the crystals hardly bond."]}, "run_times": ["structure search with the learned potential PET-MAD and D3 (43 atoms): 113 s on 16 vCPUs (Intel Xeon).", "r²SCAN+rVV10 potentials and edges of a bulk crystal in our DFT code, 2 runs (2 to 5 atoms): 3 to 6 s each on 16 vCPUs (AMD EPYC).", "HSE06 band edges of a bulk crystal in our DFT code, 2 runs (2 to 5 atoms): 4 to 7 s each on 16 vCPUs (AMD EPYC).", "r²SCAN+rVV10 relaxation of a slab in our DFT code, 5 runs (18 to 43 atoms): 24 to 91 s each on 16 vCPUs (AMD EPYC).", "r²SCAN+rVV10 single point of a slab in our DFT code, 5 runs (18 to 43 atoms): 15 to 51 s each on 16 vCPUs (AMD EPYC)."]}